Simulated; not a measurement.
{"formula": "TiNbAl", "space_group": "P6_3/mmc", "property": "orbital make-up of the electronic states", "method": {"name": "r²SCAN, with Löwdin's projections of the states", "program": "our DFT code", "known_error": "In our tests on 61 crystals, our DFT code and VASP agreed within 0.05 eV on a centre and 1 point on a share nine times in ten, but another choice of orbitals often changes a share by 10 to 60% of itself, and typically moves a centre by 0.1 eV, or by 0.3 for an early metal's d and 0.7 for a metal's p."}, "notes": ["Our DFT code projects the states on free atoms' orbitals, made orthogonal by Löwdin's method, and our own script averages over energy, so counts and shares are approximate.", "A shell's centre is the mean energy of the middle 80% of its filled states, over all its element's atoms, and its marks are the means around their 10% and 90% points. Its count includes its share of the bonds, so a formally empty shell has one too.", "Energies are from the Fermi level, and states are counted down to −17 eV. A shell may have gaps between its marks, so its centre is a mean and needn't be a level. Weight in a distant band can pull a mark far out, and the centre too.", "Densities of states are of both spins, and are converged to about 5%, except beside narrow peaks and in dips. Those at the Fermi level are averaged over about 0.1 eV, so beside a steep edge they take in its tail.", "The rest of the states lies in shells that aren't named, such as most elements' outer s, or in no orbital, as between the atoms. Most metals' empty p shells aren't projected on, so their neighbours' counts and shares take in part of that weight."], "values": {"filled_shells": {"Ti 3d": {"electrons_per_atom": 2.9, "centre_eV": -1.53, "lower_mark_eV": -3.8, "upper_mark_eV": -0.5}, "Nb 4d": {"electrons_per_atom": 4.4, "centre_eV": -1.88, "lower_mark_eV": -4.2, "upper_mark_eV": -0.6}, "Al 3p": {"electrons_per_atom": 2.4, "centre_eV": -2.42, "lower_mark_eV": -4.7, "upper_mark_eV": -0.9}}, "states_at_the_fermi_level_per_eV_per_atom": 0.38, "mean_states_per_eV_per_atom_in_ranges_from_the_fermi_level": {"−1.5 to 0 eV": 0.94, "−0.3 to 0 eV": 0.31, "0 to 0.3 eV": 0.46, "0 to 1.5 eV": 0.81}, "shares_at_the_fermi_level_percent": {"Nb 4d": 47, "Ti 3d": 40, "Al 3p": 7, "the rest": 6}, "states_at_the_fermi_level_per_eV_per_atom_of_its_element": {"Ti 3d": 0.47, "Nb 4d": 0.54, "Al 3p": 0.077}}, "structure": {"cell": {"a": 4.609, "c": 5.442}, "sites": [["Ti", "2c", "1/3", "2/3", 0.25], ["Nb", "2a", 0, 0, 0], ["Al", "2d", "1/3", "2/3", 0.75]], "relaxed_in": "r²SCAN", "starting_structure": "a guess, made by putting other elements into another crystal's structure, and relaxing or resizing it with learned potentials"}, "ground_state": {"method": "r²SCAN", "program": "our DFT code", "energy_above_hull_meV_per_atom": 0, "magnetic_order": "none"}, "notes_on_the_results": {"notes": ["Within 1.5 eV of the Fermi level the density of states, per eV and atom and averaged over about 0.1 eV, is highest (1.38) at −0.80 eV. It stays above half of that from −1.98 to −0.38 eV, which reaches beyond those 1.5 eV. Within 1.5 eV of the Fermi level it is lowest (0.29) at −0.20 eV."]}, "run_times": {"this_property": ["Our DFT code, r²SCAN single point with density of states (6 atoms, 567 k-points, 3,468-point k-mesh for the density of states): 20 s on 4 vCPUs (AMD EPYC)."]}}